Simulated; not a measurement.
{"film": "amorphous Ga–Zn oxide (Ga:Zn = 1:5)", "defect": "an added H₂ molecule", "series": "H₂ molecules in amorphous Ga–Zn oxide (Ga:Zn = 1:5), from site to site", "method": "Plane-wave PAW DFT in our DFT code, at the one k-point (¼, ¼, ¼) and at the film's own fixed lattice. r²SCAN found the structures, with the middle of a smooth cutoff at 330 eV in the searches and then at 540 eV. HSE06, DD-PBE0 and HISS are single points at those structures, at 510 eV. DD-PBE0 has 1/ε∞ = 0.288 of exact exchange, by the film's calculated ε∞, and HISS is a double range-separated hybrid. An even number of electrons was relaxed without spin, and then tested for a lower magnetic state in r²SCAN, but in the hybrids only at saddles with a narrow gap. \"HSE06, relaxed\" is no single point, but has each structure converged again in HSE06. At each charge DFT relaxed starting structures about the site, and for a full shell that stayed there a learned potential proposed more. The lowest form at the site was taken, which needn't be the lowest in the cell. Where hops were searched, it then settled, step by step, into any lower minimum that it reaches with its electrons kept, either over less than 0.2 eV or, if that minimum is no hop away, by a way no higher than its lowest hop. Values are for the settled form unless they say otherwise. Only intact H₂ was searched, and a split pair may lie lower. Its turning is treated as a harmonic vibration, which is crude in a wide void. A hop moves an O or H by over 1.5 Å to another site, or changes what an H is bonded to. It keeps any trapped electrons at every minimum and saddle on its way, and in r²SCAN has a barrier back of at least 0.15 eV. Its barrier is r²SCAN's highest saddle over the start, with no zero-point energy or correction for images. Where it has several, those within 0.1 eV of that one were tested too, and some lower ones, as where its prefactor is large. Its rate adds the waiting time over any of them that lengthens the wait by a quarter or more in some method. An untested one may still be the slowest. A rate is along that one way, and counts no time in any minimum but the start. A hop's end may fall further. A single hop may be undone, so these aren't the activation energies of diffusion. Climbing-image nudged elastic bands (NEBs) ran towards the likeliest neighbouring minima. A saddle was sought at each hump, and any that converged was relaxed down both sides, until saddles, or NEBs with no hump, joined the two ends, or a few rounds had run. The lowest hops found are given, with each sort of end in turn. Rates are from harmonic transition-state theory with quantum modes and no thermal expansion, times Skodje and Truhlar's tunnelling factor for a parabolic barrier. A prefactor is one saddle's rate divided by exp(−barrier/kT), so it includes the zero-point energy, which the barrier leaves out. Every method's rate has r²SCAN's prefactor, in which any other mode within 15 cm⁻¹ of zero counts as 15. The modes are the whole cell's, at the lower cutoff. Structures and charges are r²SCAN's. In, Ga and Zn count as bonded to O within 2.65, 2.35 and 2.5 Å, and to H within 2.45, 2.2 and 2.25. A bond to O is broken or made if it passes that by 0.15 Å on both sides. Coordinates are in Å from the O, the vacant site, the H or the middle of two H.", "film's_making": "The film is modelled by 7 cubic, periodic and stoichiometric cells of 150 atoms, with no surface and no hydrogen of their own. A learned potential cooled each from a melt, at 30 K/ps from 1,900 to 700 K, at no pressure. Most compositions were cooled more slowly, but those like this one then tend to crystallise. 1 more of this film's cells was dropped for beginning to crystallise. r²SCAN relaxed the cells to zero pressure, though a cube keeps a shear stress of about 1 GPa, and aged them: it put a vacancy (neutral, and +2) or a proton at each O, or a hydride beside each metal atom, relaxed, undid that and relaxed again, and kept any form that was over 0.04 eV lower with no O–O or metal–metal bond. A wider search can still find lower ones. A sputtered or ALD film isn't made so, and its structure may differ.", "known_errors": "At 34 sites r²SCAN's search was repeated with twice the effort and another seed. Of their 50 lowest barriers, 37 stayed within 0.05 eV. The rest moved by a median of 24%, and three several-fold, mostly as the defect began in another form. At the full cutoff and with opposite finite differences, 12 hops' r²SCAN prefactors moved by 0.08 of a decade (root mean square; 20%), but the harmonic approximation itself wasn't tested. Converged again in cells eight times as large, in r²SCAN at the lower cutoff, 61 barriers moved by 0.10 eV (root mean square; 12% of their mean), and most where the defect rearranges the film widely. Nine more had saddles whose filled level lay over r²SCAN's conduction edge or within 0.3 eV of it, and at least four of those ionised. Even with their electrons kept at the defect, the nine fell by 25% on average (17% in HSE06 at those structures), and two by over 75%. At the same structures, 31 r²SCAN barriers differed in VASP by 0.05 eV (root mean square; 6%). Against the RPA at the same structures, 36 barriers of defects with H were on average 12% lower in r²SCAN, and 7 to 8% in HSE06 and DD-PBE0, while HISS's scattered by 12%. For 24 of bare vacancies, the root mean square difference was 5% in HSE06 and DD-PBE0, 10% in r²SCAN and 14% in HISS.", "lab_check": "We found no measured barrier or rate that is known to be this defect's, so these values are unchecked. Models of films' anneals and transistors' drift that were built on like calculations have missed their tests against measurements.", "cell": {"atoms": "Ga12 Zn60 O78", "side_Å": 12.29, "film's_density_g/cm³": 5.27}, "site": "cell 7, site 133, an O that was chosen beside its cell's widest void", "charges": [{"charge": "0", "start": {"hydrogen_is": "H₂", "hydrogen": [{"nearest_O_Å": 2.551, "other_H_Å": 0.75, "Bader_charge_e": -0.08}, {"nearest_O_Å": 2.203, "other_H_Å": 0.75, "Bader_charge_e": 0.06}]}, "search": "33 relaxations at neighbouring places, 25 NEBs and 27 saddles", "hops": [{"hop": "H₂ moves to another place", "saddles_on_the_way": 1, "H_moves_Å": [3.85, 4.32], "film's_change": {"furthest_move": "O by 0.16 Å"}, "saddle": {"its_unstable_mode_moves_most": "H", "hydrogen": [{"nearest_O_Å": 2.13, "other_H_Å": 0.751, "Bader_charge_e": -0.06}, {"nearest_O_Å": 1.918, "other_H_Å": 0.751, "Bader_charge_e": 0.03}], "atoms_within_3.5_Å_of_the_moving_H_xyz": "H 0.00 0.00 0.00; H -0.63 -0.39 -0.11; O 1.00 1.63 0.11; Zn -0.77 2.23 -0.37; O 1.78 -1.76 0.22; Ga 0.20 -2.24 1.15; O -1.31 -2.39 0.15; O -2.33 1.25 -0.68; Ga 2.51 1.21 -0.73; O 2.19 0.00 -2.10; O -0.04 -1.40 2.76; Ga 1.92 -1.83 -1.61; Zn -1.11 -2.44 -1.81; Zn 0.66 0.33 3.27; Zn 1.11 2.80 1.65; Ga -2.85 0.08 -1.99", "imaginary_wavenumber_cm⁻¹": 252}, "end": {"hydrogen_is": "H₂", "hydrogen": [{"nearest_O_Å": 2.216, "other_H_Å": 0.746, "Bader_charge_e": 0.03}, {"nearest_O_Å": 2.171, "other_H_Å": 0.746, "Bader_charge_e": -0.05}]}, "end_over_the_start_eV": {"r²SCAN": 0.34, "HSE06": 0.35, "DD-PBE0": 0.34, "HISS": 0.34, "HSE06, relaxed": 0.34}, "barrier_eV": {"r²SCAN": 0.55, "HSE06": 0.55, "DD-PBE0": 0.54, "HISS": 0.48, "HSE06, relaxed": 0.55}, "barrier's_range_across_methods": {"eV": 0.08, "percent_of_their_mean": 14}, "repeats": [{"method": "Exact exchange with RPA correlation in our DFT code, on r²SCAN's orbitals, with a screening cutoff of 200 eV and at the same k-point and structures. The program warns of so coarse a mesh, but in one InGaZnO₄ cell a 2×2×2 one moved a level and two barriers by under 0.01 eV (about 1% of a barrier).", "barrier_eV": 0.64}], "zero-point_change_eV": 0.05, "rates": {"100 °C": {"prefactor_THz": 1.4, "log10_of_the_rate_per_second": {"r²SCAN": 4.7, "HSE06": 4.7, "DD-PBE0": 4.9, "HISS": 5.7, "HSE06, relaxed": 4.7}, "range_in_decades": 1.0, "H's_rate_over_D's": 1.2}, "250 °C": {"prefactor_THz": 1.9, "log10_of_the_rate_per_second": {"r²SCAN": 7.0, "HSE06": 7.0, "DD-PBE0": 7.1, "HISS": 7.7, "HSE06, relaxed": 7.0}, "range_in_decades": 0.7, "H's_rate_over_D's": 1.3}, "400 °C": {"prefactor_THz": 2.2, "log10_of_the_rate_per_second": {"r²SCAN": 8.2, "HSE06": 8.2, "DD-PBE0": 8.3, "HISS": 8.8, "HSE06, relaxed": 8.2}, "range_in_decades": 0.6, "H's_rate_over_D's": 1.3}}}, {"hop": "H₂ moves to another place", "saddles_on_the_way": 1, "H_moves_Å": [4.58, 4.62], "film's_change": {"furthest_move": "O by 0.20 Å"}, "saddle": {"its_unstable_mode_moves_most": "H", "hydrogen": [{"nearest_O_Å": 2.061, "other_H_Å": 0.75, "Bader_charge_e": -0.04}, {"nearest_O_Å": 2.188, "other_H_Å": 0.75, "Bader_charge_e": 0.01}], "atoms_within_3.5_Å_of_the_moving_H_xyz": "H 0.00 0.00 0.00; H 0.02 0.75 0.05; O -0.02 -1.70 1.38; O 1.23 -1.32 -1.24; Zn 1.84 0.43 -1.70; Zn -1.96 1.08 -1.25; O -1.84 -0.87 -1.61; Ga 1.51 -2.13 0.35; O -1.01 2.48 -0.40; Ga 0.23 -0.41 2.73; O 0.73 1.42 2.31; Zn -0.32 -1.91 -2.27; Zn -0.80 2.57 1.50", "imaginary_wavenumber_cm⁻¹": 100}, "end": {"hydrogen_is": "H₂", "hydrogen": [{"nearest_O_Å": 2.234, "its_metals": "Zn at 2.17 Å (3 O)", "other_H_Å": 0.752, "Bader_charge_e": -0.07}, {"nearest_O_Å": 2.198, "other_H_Å": 0.752, "Bader_charge_e": 0.05}]}, "end_over_the_start_eV": {"r²SCAN": 0.34, "HSE06": 0.33, "DD-PBE0": 0.33, "HISS": 0.35, "HSE06, relaxed": 0.33}, "barrier_eV": {"r²SCAN": 0.66, "HSE06": 0.64, "DD-PBE0": 0.63, "HISS": 0.61, "HSE06, relaxed": 0.64}, "barrier's_range_across_methods": {"eV": 0.05, "percent_of_their_mean": 7}, "zero-point_change_eV": 0.03, "rates": {"100 °C": {"prefactor_THz": 0.3, "log10_of_the_rate_per_second": {"r²SCAN": 2.6, "HSE06": 2.8, "DD-PBE0": 3.0, "HISS": 3.2, "HSE06, relaxed": 2.8}, "range_in_decades": 0.6, "H's_rate_over_D's": 1.1}, "250 °C": {"prefactor_THz": 0.35, "log10_of_the_rate_per_second": {"r²SCAN": 5.2, "HSE06": 5.4, "DD-PBE0": 5.5, "HISS": 5.7, "HSE06, relaxed": 5.4}, "range_in_decades": 0.5, "H's_rate_over_D's": 1.2}, "400 °C": {"prefactor_THz": 0.38, "log10_of_the_rate_per_second": {"r²SCAN": 6.7, "HSE06": 6.8, "DD-PBE0": 6.9, "HISS": 7.0, "HSE06, relaxed": 6.8}, "range_in_decades": 0.4, "H's_rate_over_D's": 1.2}}}, {"hop": "from H₂ to one H on metal and a hydroxyl", "saddles_on_the_way": 1, "H_moves_Å": [0.84, 1.65], "film's_change": {"furthest_move": "Zn by 0.74 Å", "move_over_0.5_Å": "1 Zn and 2 O", "bonds_broken": "1 Zn–O", "bonds_made": "1 Zn–O"}, "saddle": {"its_unstable_mode_moves_most": "H", "hydrogen": [{"nearest_O_Å": 2.221, "its_metals": "Zn at 1.82 Å (3 O)", "other_H_Å": 0.998, "Bader_charge_e": -0.41}, {"nearest_O_Å": 1.245, "next_O_Å": 2.54, "between_those_O_Å": 3.37, "nearest_O's_metals": "Ga at 1.85 Å (4 O), Zn at 2.04 Å (4 O), Zn at 2.13 Å (4 O)", "other_H_Å": 0.998, "Bader_charge_e": 0.42}], "atoms_within_3.5_Å_of_the_moving_H_xyz": "H 0.00 0.00 0.00; H -0.03 0.52 0.85; O -0.17 -0.39 -1.17; Zn -0.31 1.74 -1.27; Ga -1.69 -1.44 -1.18; O 1.66 -1.16 1.55; Zn 0.76 2.10 1.27; O 1.39 2.37 -0.54; Zn 1.34 -1.32 -2.17; O 2.73 -0.57 -1.06; O -2.36 -1.93 0.49; O -2.17 2.15 -0.86; Ga 3.13 -1.48 0.44; Ga 1.84 0.02 2.97", "imaginary_wavenumber_cm⁻¹": 893}, "end": {"hydrogen_is": "one H on metal and a hydroxyl", "hydrogen": [{"nearest_O_Å": 2.456, "its_metals": "Zn at 1.72 Å (3 O), Zn at 1.78 Å (4 O)", "other_H_Å": 1.999, "Bader_charge_e": -0.45}, {"nearest_O_Å": 0.977, "next_O_Å": 2.25, "between_those_O_Å": 3.22, "nearest_O's_metals": "Ga at 1.88 Å (4 O), Zn at 2.13 Å (4 O), Zn at 2.23 Å (4 O)", "other_H_Å": 1.999, "Bader_charge_e": 0.62}]}, "end_over_the_start_eV": {"r²SCAN": 0.47, "HSE06": 0.43, "DD-PBE0": 0.43, "HISS": 0.47, "HSE06, relaxed": 0.42}, "barrier_eV": {"r²SCAN": 0.82, "HSE06": 0.82, "DD-PBE0": 0.85, "HISS": 0.93, "HSE06, relaxed": 0.82}, "barrier's_range_across_methods": {"eV": 0.11, "percent_of_their_mean": 13}, "zero-point_change_eV": -0.04, "rates": {"100 °C": {"prefactor_THz": 13.0, "log10_of_the_rate_per_second": {"r²SCAN": 2.1, "HSE06": 2.0, "DD-PBE0": 1.7, "HISS": 0.5, "HSE06, relaxed": 2.0}, "range_in_decades": 1.5, "H's_rate_over_D's": 3.2}, "250 °C": {"prefactor_THz": 5.5, "log10_of_the_rate_per_second": {"r²SCAN": 4.9, "HSE06": 4.8, "DD-PBE0": 4.6, "HISS": 3.8, "HSE06, relaxed": 4.8}, "range_in_decades": 1.1, "H's_rate_over_D's": 2.6}, "400 °C": {"prefactor_THz": 3.4, "log10_of_the_rate_per_second": {"r²SCAN": 6.4, "HSE06": 6.4, "DD-PBE0": 6.2, "HISS": 5.6, "HSE06, relaxed": 6.4}, "range_in_decades": 0.8, "H's_rate_over_D's": 2.2}}}]}], "note_on_the_runs": "A run of rough relaxations has up to four, with the time of all and the steps of the longest.", "run_times": ["rough r²SCAN relaxations of a search, in our DFT code, 9 runs (152 atoms): 354 to 1,453 s each on 4 vCPUs (AMD EPYC, Intel Xeon).", "rough r²SCAN bands, with their saddles and descents, in our DFT code, 25 runs (152 atoms): 215 to 2,544 s each on 4 vCPUs (AMD EPYC, Intel Xeon).", "r²SCAN saddle search and single point, in our DFT code, 3 runs (152 atoms): 147 to 196 s each on 8 vCPUs (AMD EPYC).", "single points in HSE06, DD-PBE0, HISS, with the search for lower states, in our DFT code, 6 runs (152 atoms): 36 to 42 s each on one H100.", "HSE06 saddle search and single point, in our DFT code, 3 runs (152 atoms): 27 to 36 s each on one H100.", "r²SCAN relaxation and single point, in our DFT code, 3 runs (152 atoms): 125 to 156 s each on 8 vCPUs (AMD EPYC).", "HSE06 relaxation and single point, in our DFT code, 3 runs (152 atoms): 21 to 31 s each on one H100.", "the whole cell's rough r²SCAN force constants, by finite differences, in our DFT code, 4 runs (152 atoms): 142 to 168 s each on one H100.", "single point with r²SCAN, then the RPA, in our DFT code, 2 runs (152 atoms): 67 to 69 s each on one H100."]}